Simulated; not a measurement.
{"formula": "Ba3HoInS6", "space_group": "R-3c", "property": "effective masses", "method": {"name": "r²SCAN+rVV10 without spin–orbit coupling or phonons, as the bare bands' conductivity masses, averaged over each edge's carriers at 300 K", "program": "Our DFT code and BoltzTraP2 26.3.1", "known_error": "We have no test with 4f electrons in the core, and in our tests against HSE06 with spin–orbit coupling, r²SCAN's mean masses were 8% off for the electrons of 12 semiconductors and 13% off for the holes of nine, which were mostly too light."}, "notes": ["A carrier's mass is the harmonic mean over directions.", "The distance to the next band is the least at one k-point, among the states within 0.1 eV of the edge.", "Spin–orbit coupling on its heavy atoms can change the masses markedly.", "Real 4f levels, which are left out, can lie within the gap, and then take the place of a band edge.", "Coordinates of k are in the reciprocal axes of the conventional cell.", "The remaining notes are on the crystal's structure and ground state.", "Ho is calculated as trivalent, with its 4f electrons held in the core, so their moment and levels are left out. Its PAW file is pslibrary's, regenerated with an added f projector that was set by agreement with VASP.", "The gap in r²SCAN+rVV10 is usually too narrow, but the 4f levels that are left out, above all Pr's and Tb's, can really lie inside a wide gap, and make the real one narrower still."], "structure": {"cell": {"a": 12.093, "c": 13.727}, "sites": [["Ba", "18e", 0.3817, 0, 0.25], ["Ho", "6a", 0, 0, 0.25], ["In", "6b", 0, 0, 0], ["S", "36f", 0.0278, 0.1831, 0.3819]], "relaxed_in": "r²SCAN+rVV10", "starting_structure": "a guess, made by putting other elements into another crystal's structure, and relaxing or resizing it with learned potentials"}, "values": {"electron_mass_mₑ": 0.73, "electron_masses_by_direction_mₑ": {"in the ab plane": 1.2, "along c": 0.4}, "electron_density_of_states_mass_mₑ": 0.73, "effective_density_of_conduction_states_at_300_K_per_cm3": 1.6e+19, "conduction_bottom_at": "Γ", "distance_to_the_next_conduction_band_eV": 0.22, "hole_mass_mₑ": 1.7, "hole_masses_by_direction_mₑ": {"in the ab plane": 1.8, "along c": 1.5}, "hole_density_of_states_mass_mₑ": 4.6, "effective_density_of_valence_states_at_300_K_per_cm3": 2.5e+20, "valence_top_at": "zone-boundary point k = (0.5, 0.5, 0)", "distance_to_the_next_valence_band_eV": 0.0}, "ground_state": {"method": "r²SCAN+rVV10", "program": "our DFT code", "energy_above_hull_meV_per_atom": 0, "magnetic_order_without_4f_moments": "none"}, "run_times": {"this_property": ["Our DFT code, r²SCAN+rVV10 single point with band energies, 6 runs (22 atoms, 3×3×3 k-mesh): from 14 s (bands at 16 k-points) to 94 s (bands at 320 k-points) on 16 vCPUs (Intel Xeon), summing to 4.8 min.", "BoltzTraP2, band interpolation and Boltzmann transport (22 atoms, 13 bands, 512 irreducible k-points): 10 s on 4 vCPUs (AMD EPYC).", "Together these used 77 vCPU-minutes."]}}